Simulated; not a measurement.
{"series": "Thermal ALD on NiSi(010) from Ni(iPr-amd)2", "what_changes": "the co-reactant", "about": "These values are gathered from the members' own records, and the series may have further members that aren't given here. A pair of members is compared in the methods that have both. The methods disagree on it if two put it in opposite orders, each by more than any stated margin, and it's otherwise too close to tell if one is within that margin. Signs are counted likewise. A percentage is null where the mean size is within the margin. Agreement between methods doesn't show that they're right.", "quantities": [{"quantity": "the width of the film's window of self-limited growth up to 400 °C, in K (25 for each temperature in it)", "methods_and_checks": ["Our own mean-field simulations of thermal ALD on one face of the film, every 25 °C from 50 to 650 °C, with rate constants from plane-wave DFT: rev-vdW-DF2's structures and vibrations, and each functional's single points. Doses are 10 Pa of the precursor for 2 s and 100 Pa of each co-reactant for 10 s. optB88-vdW is close kin to rev-vdW-DF2, and RPBE has no dispersion, which can give a molecule a false barrier to landing. The model has only the film's own surface and buries free carbon only where a quantity says so, so it can miss the decomposition that ends a real window. It assumes that by-products never return, so that an uphill cycle can run, that a dose of Si or B limits itself, and that just one layer of a compound film can react in a cycle, and mixes freely. It also assumes that H and a co-reactant's own species don't crowd the precursor's, though in DFT's layers they do. Many windows rest on that, so a note gives rev-vdW-DF2's value with shared crowding where it differs. Each cycle has its own list of steps, whose choice can change a carbon-bearing precursor's growth hundreds of times, and decide whether there is any. A full layer can jam, since a step's products need their whole size in it, which can give a false lack of growth. Growth can be very sensitive to those sizes: making one residue 7% smaller cut one cycle's a hundredfold, and giving fragments that differ only in H their own sizes, in place of one, moved some onsets by over 200 K, in several functionals alike. Growth counts as the film's where it's near its composition, the precursor doesn't go on depositing with its residues, and no one foreign solid stays favoured, with over one atom a nm² of its foreign elements on the face, through all the doses (in unlimited growth, the precursor's) of the last cycle, or of most of the last ones where they swing. One usually is after some dose, so a real film may be impure. Growth doesn't count as self-limited where a longer dose of the precursor, or of a co-reactant with Al or Zn, was found to raise the deposit steeply, to several layers. All four functionals put every checked deposition from a halide, a carbonyl or RuO4 too far uphill, by about half of its enthalpy's mean size, so a lack of growth, or etching, may be false even where they agree. This model missed our pass mark against published processes (70% of each outcome right, and temperatures within 50 K, better than guessing their median and 75% in order). So did an earlier version, whose cases guided its changes. It ran at its own doses, on flat faces, and is fitted to no case, but wasn't built blind to any. Growth counted, self-limited or not, at any temperature that the paper tried, unless one foreign solid stayed favoured. The figures are rev-vdW-DF2's. Its new cases are too few for a pass. Of 6 processes that grew the metal, it grew it in 3, but all of those are just old cases with one more dose. In 6 that grew an oxide or a nitride, it grew no metal, but nothing else either. For 7 precursors, its temperatures of decomposition were a mean 219 K from the published ones (42% of the absolute temperature; +162 K with its sign), or 120 K (23%; +40 K) if their carbon can become graphite, against 85 K for guessing their median. Many of the published ones are only upper bounds, and one is disputed. On the old cases, which are no test of the changes, it grew the metal in 19 of the 24 that did (RPBE in 4, and rev-vdW-DF2 in 2 if every adsorbate crowds every other), and wrongly in 3 of the 11 that didn't. It was off by 78 K (16%; +58 K) in 18 lowest reported temperatures of growth, against 47 K for guessing, and by 267 K (50%; +255 K) in 8 of decomposition, or 126 K (24%; +37 K) with graphite, against 86 K. Temperatures outside 50 to 650 °C count as those ends, and without graphite 9 of the 15 precursors didn't decompose below 650 °C. Most of the processes that grew the metal burn the ligands of Ru, Rh or Ir, and none confirms the model's growth from a chloride, or of a silicide or an aluminide. The model also missed our pass mark on published processes for Co, Cu, Ni, Pt, W and four nitrides, with no silicide or aluminide among them. They were listed beforehand, but the model was then changed after runs on closely related cycles, and a few weren't calculated. In rev-vdW-DF2 it grew the metal in 13 of 15 that did (7 if every adsorbate crowds every other, and 4 in RPBE), though two of those were only a Cu precursor's own decomposition. The count stayed at 13 until more of nitrogen's steps were added, which made it 14, but that came after these results had been seen, so the gain is no test. It grew the metal in just 2 of 12 more that had been set aside as poorer tests. It grew a conducting nitride in 2 of 10 that did, and only from 450 °C. Of 28 that gave an oxide, another nitride or nothing, it wrongly grew the conductor in 11 (4 with that crowding), and nothing in 14. With O₂ or O₃ as the only co-reactant, all 12 processes of Co, Cu, Ni and W really gave oxides, but it gave the metal in 7. It was off by a mean 122 K (23% of the absolute temperature; +89 K with its sign) in 11 lowest reported temperatures of growth, most of all on the nitrides, against 79 K for guessing their median. In 11 temperatures of decomposition, many only bounds and none on Cu or Ni, it was off by 264 K (51%; +264 K), or 135 K (26%; +84 K) with graphite, against 66 K. Those figures count as 650 °C the 2 that didn't grow below that, and the 7 that didn't decompose (1 with graphite)."], "members": [{"member": "Si2Cl6 and then H2", "note": "Any metal from the precursor by itself grows at this compound face's rates, though it would soon cover the face, so such growth may be false. As the precursor lands, a ligand already lets go of much of its hold on the metal, so its binding includes that, and its first barriers aren't those of the whole molecule. Whether a search finds such a form is partly chance, and can make similar precursors' binding differ by over 2 eV. The precursor's carbon has no sink in the model's main runs, so any that stays shuts the face, and limits the growth by assumption. A lack of deposition by the precursor alone, or a window's upper end, is therefore no sign that it's stable. In the other limit, if its carbon can also become graphite with no barrier, which may be too easy, the precursor alone still stops up to 650 °C in rev-vdW-DF2. Other residues, or fragments that don't reach bare C, can still shut the face, so that is no sign of stability either. At 250 to 275 °C in optB88-vdW the cycles don't settle, but swing, and their mean is given. Such swings need the model's uniform layer, and may not be real. Near or below the simulated amounts of Ni*, DFT's layers rebuild the face or react, so their saturation is unsure, and a real face may go on reacting.", "rev-vdW-DF2": 0.0, "r²SCAN+rVV10": 0.0, "optB88-vdW": 0.0, "RPBE": 0.0}, {"member": "Si2H6", "note": "Any metal from the precursor by itself grows at this compound face's rates, though it would soon cover the face, so such growth may be false. As the precursor lands, a ligand already lets go of much of its hold on the metal, so its binding includes that, and its first barriers aren't those of the whole molecule. Whether a search finds such a form is partly chance, and can make similar precursors' binding differ by over 2 eV. The precursor's carbon has no sink in the model's main runs, so any that stays shuts the face, and limits the growth by assumption. A lack of deposition by the precursor alone, or a window's upper end, is therefore no sign that it's stable. In the other limit, if its carbon can also become graphite with no barrier, which may be too easy, the precursor alone still stops up to 650 °C in rev-vdW-DF2. Other residues, or fragments that don't reach bare C, can still shut the face, so that is no sign of stability either. Near or below the simulated amounts of N*, DFT's layers rebuild the face or react, so their saturation is unsure, and a real face may go on reacting.", "rev-vdW-DF2": 0.0, "r²SCAN+rVV10": 0.0, "optB88-vdW": 0.0, "RPBE": 0.0}, {"member": "Si3H8", "note": "Any metal from the precursor by itself grows at this compound face's rates, though it would soon cover the face, so such growth may be false. As the precursor lands, a ligand already lets go of much of its hold on the metal, so its binding includes that, and its first barriers aren't those of the whole molecule. Whether a search finds such a form is partly chance, and can make similar precursors' binding differ by over 2 eV. The precursor's carbon has no sink in the model's main runs, so any that stays shuts the face, and limits the growth by assumption. A lack of deposition by the precursor alone, or a window's upper end, is therefore no sign that it's stable. In the other limit, if its carbon can also become graphite with no barrier, which may be too easy, the precursor alone still stops up to 650 °C in rev-vdW-DF2. Other residues, or fragments that don't reach bare C, can still shut the face, so that is no sign of stability either. Near or below the simulated amounts of N*, DFT's layers rebuild the face or react, so their saturation is unsure, and a real face may go on reacting.", "rev-vdW-DF2": 0.0, "r²SCAN+rVV10": 0.0, "optB88-vdW": 0.0, "RPBE": 0.0}, {"member": "SiCl4 and then H2", "note": "Any metal from the precursor by itself grows at this compound face's rates, though it would soon cover the face, so such growth may be false. As the precursor lands, a ligand already lets go of much of its hold on the metal, so its binding includes that, and its first barriers aren't those of the whole molecule. Whether a search finds such a form is partly chance, and can make similar precursors' binding differ by over 2 eV. The precursor's carbon has no sink in the model's main runs, so any that stays shuts the face, and limits the growth by assumption. A lack of deposition by the precursor alone, or a window's upper end, is therefore no sign that it's stable. In the other limit, if its carbon can also become graphite with no barrier, which may be too easy, the precursor alone still stops up to 650 °C in rev-vdW-DF2. Other residues, or fragments that don't reach bare C, can still shut the face, so that is no sign of stability either. At 275 °C in optB88-vdW the cycles don't settle, but swing, and their mean is given. Such swings need the model's uniform layer, and may not be real. Near or below the simulated amounts of Ni*, DFT's layers rebuild the face or react, so their saturation is unsure, and a real face may go on reacting.", "rev-vdW-DF2": 0.0, "r²SCAN+rVV10": 0.0, "optB88-vdW": 0.0, "RPBE": 0.0}, {"member": "SiH2Cl2", "note": "Any metal from the precursor by itself grows at this compound face's rates, though it would soon cover the face, so such growth may be false. As the precursor lands, a ligand already lets go of much of its hold on the metal, so its binding includes that, and its first barriers aren't those of the whole molecule. Whether a search finds such a form is partly chance, and can make similar precursors' binding differ by over 2 eV. The precursor's carbon has no sink in the model's main runs, so any that stays shuts the face, and limits the growth by assumption. A lack of deposition by the precursor alone, or a window's upper end, is therefore no sign that it's stable. In the other limit, if its carbon can also become graphite with no barrier, which may be too easy, the precursor alone still stops up to 650 °C in rev-vdW-DF2. Other residues, or fragments that don't reach bare C, can still shut the face, so that is no sign of stability either. Near or below the simulated amounts of N*, DFT's layers rebuild the face or react, so their saturation is unsure, and a real face may go on reacting.", "rev-vdW-DF2": 0.0, "r²SCAN+rVV10": 0.0, "optB88-vdW": 0.0, "RPBE": 0.0}, {"member": "SiH2I2", "note": "Any metal from the precursor by itself grows at this compound face's rates, though it would soon cover the face, so such growth may be false. As the precursor lands, a ligand already lets go of much of its hold on the metal, so its binding includes that, and its first barriers aren't those of the whole molecule. Whether a search finds such a form is partly chance, and can make similar precursors' binding differ by over 2 eV. The precursor's carbon has no sink in the model's main runs, so any that stays shuts the face, and limits the growth by assumption. A lack of deposition by the precursor alone, or a window's upper end, is therefore no sign that it's stable. In the other limit, if its carbon can also become graphite with no barrier, which may be too easy, the precursor alone still stops up to 650 °C in rev-vdW-DF2. Other residues, or fragments that don't reach bare C, can still shut the face, so that is no sign of stability either. Near or below the simulated amounts of N*, DFT's layers rebuild the face or react, so their saturation is unsure, and a real face may go on reacting.", "rev-vdW-DF2": 0.0, "r²SCAN+rVV10": 0.0, "optB88-vdW": 0.0}, {"member": "SiH3CH3", "note": "Any metal from the precursor by itself grows at this compound face's rates, though it would soon cover the face, so such growth may be false. As the precursor lands, a ligand already lets go of much of its hold on the metal, so its binding includes that, and its first barriers aren't those of the whole molecule. Whether a search finds such a form is partly chance, and can make similar precursors' binding differ by over 2 eV. The precursor's carbon has no sink in the model's main runs, so any that stays shuts the face, and limits the growth by assumption. A lack of deposition by the precursor alone, or a window's upper end, is therefore no sign that it's stable. In the other limit, if its carbon can also become graphite with no barrier, which may be too easy, the precursor alone still stops up to 650 °C in rev-vdW-DF2. Other residues, or fragments that don't reach bare C, can still shut the face, so that is no sign of stability either. Near or below the simulated amounts of N*, DFT's layers rebuild the face or react, so their saturation is unsure, and a real face may go on reacting.", "rev-vdW-DF2": 0.0, "r²SCAN+rVV10": 0.0, "optB88-vdW": 0.0, "RPBE": 0.0}, {"member": "SiH3Cl", "note": "Any metal from the precursor by itself grows at this compound face's rates, though it would soon cover the face, so such growth may be false. As the precursor lands, a ligand already lets go of much of its hold on the metal, so its binding includes that, and its first barriers aren't those of the whole molecule. Whether a search finds such a form is partly chance, and can make similar precursors' binding differ by over 2 eV. The precursor's carbon has no sink in the model's main runs, so any that stays shuts the face, and limits the growth by assumption. A lack of deposition by the precursor alone, or a window's upper end, is therefore no sign that it's stable. In the other limit, if its carbon can also become graphite with no barrier, which may be too easy, the precursor alone still stops up to 650 °C in rev-vdW-DF2. Other residues, or fragments that don't reach bare C, can still shut the face, so that is no sign of stability either. Near or below the simulated amounts of N*, DFT's layers rebuild the face or react, so their saturation is unsure, and a real face may go on reacting.", "rev-vdW-DF2": 0.0, "r²SCAN+rVV10": 0.0, "optB88-vdW": 0.0, "RPBE": 0.0}, {"member": "SiH3N(CH3)2", "note": "Any metal from the precursor by itself grows at this compound face's rates, though it would soon cover the face, so such growth may be false. At 325 to 400 °C in rev-vdW-DF2; 400 to 550 °C in r²SCAN+rVV10; 350 to 400 °C in optB88-vdW the deposit rises in step with the precursor's dose, though the precursor alone deposits almost nothing. That run has only the shared steps, and may crowd the precursor's own O, N or Si differently, so either result may be false. As the precursor lands, a ligand already lets go of much of its hold on the metal, so its binding includes that, and its first barriers aren't those of the whole molecule. Whether a search finds such a form is partly chance, and can make similar precursors' binding differ by over 2 eV. The precursor's carbon has no sink in the model's main runs, so any that stays shuts the face, and limits the growth by assumption. A lack of deposition by the precursor alone, or a window's upper end, is therefore no sign that it's stable. In the other limit, if its carbon can also become graphite with no barrier, which may be too easy, the precursor alone still stops up to 650 °C in rev-vdW-DF2. Other residues, or fragments that don't reach bare C, can still shut the face, so that is no sign of stability either. In rev-vdW-DF2 at 400 °C a dose converts or removes nearly all of the main solid in the one layer within reach, so with a deeper reach it might go on.", "rev-vdW-DF2": 0.0, "r²SCAN+rVV10": 0.0, "optB88-vdW": 0.0, "RPBE": 0.0}, {"member": "SiH4", "note": "Any metal from the precursor by itself grows at this compound face's rates, though it would soon cover the face, so such growth may be false. As the precursor lands, a ligand already lets go of much of its hold on the metal, so its binding includes that, and its first barriers aren't those of the whole molecule. Whether a search finds such a form is partly chance, and can make similar precursors' binding differ by over 2 eV. The precursor's carbon has no sink in the model's main runs, so any that stays shuts the face, and limits the growth by assumption. A lack of deposition by the precursor alone, or a window's upper end, is therefore no sign that it's stable. In the other limit, if its carbon can also become graphite with no barrier, which may be too easy, the precursor alone still stops up to 650 °C in rev-vdW-DF2. Other residues, or fragments that don't reach bare C, can still shut the face, so that is no sign of stability either. Near or below the simulated amounts of N*, DFT's layers rebuild the face or react, so their saturation is unsure, and a real face may go on reacting.", "rev-vdW-DF2": 0.0, "r²SCAN+rVV10": 0.0, "optB88-vdW": 0.0, "RPBE": 0.0}, {"member": "SiH4 and then H2", "note": "Any metal from the precursor by itself grows at this compound face's rates, though it would soon cover the face, so such growth may be false. As the precursor lands, a ligand already lets go of much of its hold on the metal, so its binding includes that, and its first barriers aren't those of the whole molecule. Whether a search finds such a form is partly chance, and can make similar precursors' binding differ by over 2 eV. The precursor's carbon has no sink in the model's main runs, so any that stays shuts the face, and limits the growth by assumption. A lack of deposition by the precursor alone, or a window's upper end, is therefore no sign that it's stable. In the other limit, if its carbon can also become graphite with no barrier, which may be too easy, the precursor alone still stops up to 650 °C in rev-vdW-DF2. Other residues, or fragments that don't reach bare C, can still shut the face, so that is no sign of stability either.", "rev-vdW-DF2": 0.0, "r²SCAN+rVV10": 0.0, "optB88-vdW": 0.0, "RPBE": 0.0}, {"member": "SiHCl3 and then H2", "note": "Any metal from the precursor by itself grows at this compound face's rates, though it would soon cover the face, so such growth may be false. As the precursor lands, a ligand already lets go of much of its hold on the metal, so its binding includes that, and its first barriers aren't those of the whole molecule. Whether a search finds such a form is partly chance, and can make similar precursors' binding differ by over 2 eV. The precursor's carbon has no sink in the model's main runs, so any that stays shuts the face, and limits the growth by assumption. A lack of deposition by the precursor alone, or a window's upper end, is therefore no sign that it's stable. In the other limit, if its carbon can also become graphite with no barrier, which may be too easy, the precursor alone still stops up to 650 °C in rev-vdW-DF2. Other residues, or fragments that don't reach bare C, can still shut the face, so that is no sign of stability either. At 250 °C in r²SCAN+rVV10, where no growth is given, Ni starts to deposit within 200 more cycles, though perhaps not as the pure film. A functional was run so long at one temperature at most, so growth may start late at others too. Near or below the simulated amounts of Ni*, DFT's layers rebuild the face or react, so their saturation is unsure, and a real face may go on reacting.", "rev-vdW-DF2": 0.0, "r²SCAN+rVV10": 0.0, "optB88-vdW": 0.0, "RPBE": 0.0}]}]}